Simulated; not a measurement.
{"formula": "Ti3Nb3Bi2", "space_group": "R32", "property": "magnetic ground state among collinear orders", "method": {"name": "r²SCAN", "program": "dft", "known_error": "On metals with no moment on V to Ni or in an f shell in our tests, it told rightly whether a magnet has a net moment or is an antiferromagnet in 4 of 7, gave moments to 7 of 18 that have no magnetic order, and made weak magnets' moments several times too large. Its competing phases and elements may have used any of our builds. Put on one zero, their energies agreed within 0.13 meV per atom in nine of ten, but about one magnetic run in fifty ended in another state."}, "notes": ["The moments are spins alone, and a site's is that within a sphere whose radius is about 0.4 of its atom's shortest bond.", "The values with spin–orbit coupling rest on a further run, with no atom moved and the spins started along c. All the others leave it out."], "caution": "Some of these results are doubtful; see the notes after them.", "structure": {"cell": {"a": 7.554, "c": 9.172}, "sites": [["Ti", "9d", 0.7367, 0, 0], ["Nb", "9e", 0.2426, 0, 0.5], ["Bi", "6c", 0, 0, 0.2397]], "relaxed_in": "r²SCAN", "starting_structure": "a guess, made by putting other elements into another crystal's structure, and relaxing or resizing it with learned potentials"}, "values": {"magnetic_order": "ferromagnetic", "kind_of_order_is_decided_in_this_method": true, "net_moment_μB_per_formula_unit": 1.63, "magnetisation_T": 0.13, "site_moments_μB": {"Ti": 0.37}, "spin_polarisation_at_fermi_level_percent": -9, "with_spin_orbit": {"sizes_of_spin_moments_μB": {"Ti": 0.38}, "net_spin_moment_μB_per_formula_unit": 1.64}, "without_it_on_the_same_k_points": {"sizes_of_spin_moments_μB": {"Ti": 0.38}, "net_spin_moment_μB_per_formula_unit": 1.63}, "list_of_orders": [{"order": "parallel spins", "energy_meV_per_magnetic_atom": 0}, {"order": "spins opposed in 2/3 of the Ti–Ti pairs at 3.19 Å (0.2 μB on Ti)", "energy_meV_per_magnetic_atom": 3.6}, {"order": "spins opposed in 1/3 of the Ti–Ti pairs at 3.19 Å (0.3 μB on Ti)", "energy_meV_per_magnetic_atom": 4.9}, {"order": "spins opposed in all of the Ti–Ti pairs at 3.19 Å (0.2 μB on Ti)", "energy_meV_per_magnetic_atom": 5.6}]}, "ground_state": {"method": "r²SCAN", "program": "dft", "energy_above_hull_meV_per_atom": 54}, "notes_on_the_results": {"notes": ["By their coarse meshes of k-points, the list's energies can be several meV off.", "The polarisation is averaged over about 0.1 eV, and is negative since it favours the minority spin.", "DFT often gives a metal weak moments that the real one lacks, so this one's may not be real.", "This is the lowest state found from seven collinear starts. The list's distances and energies, per Ti, are from rougher runs with fewer k-points, on the structure relaxed from parallel spins. With the full k-points, and relaxed only where that promised a gain, the best other state lies 4.2 meV per Ti higher. The list leaves out further states, from +5.6 up."]}}